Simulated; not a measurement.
{"material": "amorphous Si₂₀Te₆₇.₂Se₁₂.₈", "family": "chalcogenide glasses", "design": {"Ge": 0, "As": 0, "Sb": 0, "Si": 20, "Ga": 0, "chalcogens": {"Te": 84, "Se": 16}}, "nominal_atomic_percent": {"Si": 20, "Te": 67.2, "Se": 12.8}, "method": "One small cell of this glass, which a learned potential quenched from the melt. r²SCAN-D3 in the DFT code relaxed the atoms without spin, in a cell whose volume the potential had set, and HSE06 was run on the result. A gap lies between a cell's highest filled and lowest empty levels at Γ. The gap without tail states leaves about four orbitals per hundred atoms out of each band. The formation energy is from the elements' crystals, with no correction. The quench is many orders of magnitude faster than any real melt's, and the glass has no hydrogen or pores, so a deposited film may be denser or lighter. This composition may crystallise or unmix when it is really melted. In tests r²SCAN-D3 lowered the potential's resting cells by 20 to 75 meV/atom, so the potential's structures are approximate.", "check_against_measurements": "None of these values has been checked against measurements.", "atoms_in_the_cell": {"Se": 10, "Si": 16, "Te": 53}, "shows_crystalline_order": false, "formation_energy_ev_per_atom": -0.026, "r2scan_gap_ev": 0.841, "r2scan_gap_without_tail_states_ev": 1.256, "hse06_gap_ev": 1.24, "hse06_gap_without_tail_states_ev": 1.665, "relaxation": {"converged": true, "steps": 21, "energy_change_ev": -2.381, "largest_force_left_ev_per_angstrom": 0.051}, "structure_from_the_learned_potential": {"cubic_cell_side_angstrom": 14.207, "positions_angstrom": {"Se": [[6.598, 10.213, 8.271], [6.811, 13.748, 13.047], [4.657, 7.092, 8.151], [0.142, 10.903, 2.261], [13.155, 9.991, 5.619], [6.792, 12.015, 4.891], [11.335, 4.693, 8.574], [0.193, 1.307, 13.459], [3.337, 14.141, 0.309], [3.697, 11.586, 2.738]], "Si": [[13.159, 11.026, 0.316], [13.525, 1.232, 5.551], [13.264, 13.651, 12.747], [12.468, 10.579, 3.514], [12.13, 11.967, 6.227], [5.9, 13.43, 6.476], [6.876, 13.312, 1.085], [13.16, 2.906, 12.355], [4.489, 9.34, 8.275], [13.327, 5.438, 9.483], [4.713, 13.518, 2.029], [9.464, 6.364, 5.095], [12.13, 4.115, 6.501], [4.951, 10.727, 4.46], [4.915, 0.822, 13.113], [5.865, 7.65, 11.824]], "Te": [[10.332, 8.969, 7.949], [0.75, 9.269, 8.637], [11.148, 12.683, 4.016], [6.693, 4.184, 3.127], [12.772, 6.96, 11.413], [3.118, 10.157, 10.281], [2.029, 6.937, 4.271], [7.973, 6.958, 10.617], [13.972, 13.471, 7.072], [8.304, 10.203, 13.217], [8.531, 0.57, 2.3], [10.914, 8.822, 2.551], [2.563, 6.436, 13.429], [3.697, 0.725, 10.896], [6.34, 6.745, 14.161], [3.583, 0.036, 5.883], [7.477, 2.651, 10.383], [0.543, 3.616, 10.521], [0.342, 3.499, 2.722], [8.373, 4.897, 6.835], [5.527, 3.195, 13.737], [2.822, 3.808, 14.022], [0.303, 3.283, 6.709], [3.209, 10.319, 6.281], [10.956, 1.999, 11.516], [0.382, 0.823, 3.317], [4.663, 1.274, 3.657], [12.224, 13.989, 10.501], [7.425, 1.238, 6.325], [8.72, 6.037, 2.7], [12.488, 4.785, 13.9], [3.736, 7.717, 2.239], [2.746, 4.295, 4.061], [8.708, 8.704, 5.667], [12.703, 9.492, 10.261], [11.452, 2.965, 1.55], [11.914, 8.861, 14.167], [11.124, 2.041, 5.461], [10.22, 11.74, 7.858], [8.724, 5.806, 13.014], [8.835, 2.639, 0.474], [5.833, 5.007, 5.614], [8.818, 0.925, 8.672], [5.673, 10.147, 12.113], [0.57, 11.642, 12.699], [3.814, 6.553, 10.8], [5.905, 8.458, 3.882], [0.59, 6.532, 7.739], [11.54, 12.973, 0.269], [11.975, 6.113, 4.967], [7.676, 10.95, 1.562], [4.896, 2.714, 9.431], [5.875, 12.604, 8.872]]}}, "structure_relaxed_by_dft": {"cubic_cell_side_angstrom": 14.207, "positions_angstrom": {"Se": [[6.682, 10.299, 8.383], [6.116, 13.361, 12.445], [5.253, 6.985, 8.512], [13.897, 11.578, 1.969], [13.27, 10.234, 5.381], [6.726, 11.804, 4.962], [11.571, 5.168, 8.972], [0.005, 1.332, 13.528], [3.094, 13.987, 0.455], [3.556, 11.499, 2.753]], "Si": [[12.739, 11.373, 14.194], [13.63, 1.509, 5.919], [13.068, 13.926, 12.347], [12.28, 11.029, 3.474], [12.383, 12.112, 6.34], [5.795, 13.462, 6.301], [6.721, 12.977, 0.408], [13.037, 3.122, 12.687], [4.725, 9.168, 8.31], [13.612, 5.748, 9.864], [4.785, 13.175, 1.803], [9.8, 6.443, 5.162], [12.378, 4.356, 6.956], [4.938, 10.548, 4.369], [4.346, 0.535, 12.891], [5.851, 6.891, 11.685]], "Te": [[10.5, 8.878, 7.876], [0.428, 9.594, 8.728], [11.056, 13.049, 4.406], [6.847, 4.39, 3.299], [13.467, 7.209, 11.865], [3.233, 9.949, 10.285], [3.029, 6.449, 5.209], [8.094, 6.258, 10.756], [0.061, 13.58, 7.204], [7.995, 10.401, 11.775], [8.087, 0.512, 1.659], [10.66, 9.288, 2.591], [3.004, 6.022, 13.633], [2.658, 0.524, 11.028], [6.031, 6.272, 14.116], [3.589, 0.062, 5.422], [6.5, 2.872, 9.741], [0.606, 3.845, 11.018], [0.994, 3.752, 3.2], [8.748, 4.954, 6.876], [5.344, 2.83, 13.162], [3.166, 3.489, 0.538], [0.527, 3.447, 7.138], [3.301, 9.926, 6.273], [10.868, 2.275, 11.668], [0.155, 1.177, 3.496], [5.47, 0.876, 3.349], [12.408, 0.623, 10.055], [7.53, 1.113, 6.071], [8.946, 6.11, 2.784], [12.487, 4.68, 0.409], [3.407, 7.656, 2.772], [3.391, 3.752, 4.664], [9.012, 8.826, 5.485], [12.467, 9.362, 10.457], [11.023, 2.701, 1.553], [11.706, 9.087, 14.165], [11.224, 2.244, 6.156], [10.795, 11.573, 8.279], [8.932, 5.983, 13.42], [8.508, 3.049, 0.201], [6.223, 5.524, 5.756], [8.38, 1.197, 8.711], [5.392, 9.442, 12.041], [0.383, 11.905, 12.538], [3.685, 5.974, 10.841], [5.946, 8.559, 3.209], [0.816, 6.895, 8.073], [11.038, 13.148, 13.607], [12.303, 6.171, 5.185], [8.053, 10.806, 0.283], [4.258, 1.403, 8.903], [5.566, 12.69, 8.695]]}}, "run_times": ["a learned potential's quench at 0.5 K/ps in LAMMPS, 4 melts to a run, 4 runs (399 to 400 atoms): 5,920 to 6,060 s each on 4 vCPUs (AMD EPYC).", "a learned potential's quench of 6 small cells in LAMMPS (79 atoms): 179 s on 4 vCPUs (AMD EPYC).", "r²SCAN-D3 relaxation, 6 runs (79 to 82 atoms): 231 to 786 s each on 16 vCPUs (Intel Xeon).", "r²SCAN-D3 single point, 6 runs (79 to 82 atoms): 24 to 56 s each on 16 vCPUs (AMD EPYC, Intel Xeon).", "HSE06 single point, 6 runs (79 to 82 atoms): 275 to 549 s each on 16 vCPUs (Intel Xeon)."]}